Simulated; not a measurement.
{"film": "amorphous In–Ga–Zn oxide (In:Ga:Zn = 10:1:1)", "defect": "an oxygen vacancy", "series": "Oxygen vacancies in amorphous In–Ga–Zn oxide (In:Ga:Zn = 10:1:1), from site to site", "method": "Plane-wave PAW DFT in our DFT code, at the one k-point (¼, ¼, ¼) and at the film's own fixed lattice. r²SCAN found the structures, with the middle of a smooth cutoff at 330 eV in the searches and then at 540 eV. HSE06, DD-PBE0 and HISS are single points at those structures, at 510 eV. DD-PBE0 has 1/ε∞ = 0.25 of exact exchange, by the film's calculated ε∞, and HISS is a double range-separated hybrid. An even number of electrons was relaxed without spin, and then tested for a lower magnetic state in r²SCAN, but in the hybrids only at saddles with a narrow gap. \"HSE06, relaxed\" is no single point, but has each structure converged again in HSE06. At each charge DFT relaxed starting structures about the site, and for a full shell that stayed there a learned potential proposed more. The lowest form at the site was taken, which needn't be the lowest in the cell. Where hops were searched, it then settled, step by step, into any lower minimum that it reaches with its electrons kept, either over less than 0.2 eV or, if that minimum is no hop away, by a way no higher than its lowest hop. Values are for the settled form unless they say otherwise. A vacancy lies at that O site of the perfect film which is left over when all O are matched to those by the least movement, so it can move while trapped electrons stay on some of the same metals. An ionised one often settles at another site, and its main level then includes that move. Annealing, which wasn't done, would let an ionised one find lower sites and the glass close up further about it, and so raise its levels. A hop moves an O or H by over 1.5 Å to another site, or changes what an H is bonded to. It keeps any trapped electrons at every minimum and saddle on its way, and in r²SCAN has a barrier back of at least 0.15 eV. Its barrier is r²SCAN's highest saddle over the start, with no zero-point energy or correction for images. Where it has several, those within 0.1 eV of that one were tested too, and some lower ones, as where its prefactor is large. Its rate adds the waiting time over any of them that lengthens the wait by a quarter or more in some method. An untested one may still be the slowest. A rate is along that one way, and counts no time in any minimum but the start. A hop's end may fall further. A single hop may be undone, so these aren't the activation energies of diffusion. Climbing-image nudged elastic bands (NEBs) ran towards the likeliest neighbouring minima. A saddle was sought at each hump, and any that converged was relaxed down both sides, until saddles, or NEBs with no hump, joined the two ends, or a few rounds had run. The lowest hops found are given, with each sort of end in turn. Rates are from harmonic transition-state theory with quantum modes and no thermal expansion, times Skodje and Truhlar's tunnelling factor for a parabolic barrier. A prefactor is one saddle's rate divided by exp(−barrier/kT), so it includes the zero-point energy, which the barrier leaves out. Every method's rate has r²SCAN's prefactor, in which any other mode within 15 cm⁻¹ of zero counts as 15. The modes are the whole cell's, at the lower cutoff. Structures and charges are r²SCAN's. In, Ga and Zn count as bonded to O within 2.65, 2.35 and 2.5 Å, and to H within 2.45, 2.2 and 2.25. A bond to O is broken or made if it passes that by 0.15 Å on both sides. Coordinates are in Å from the O, the vacant site, the H or the middle of two H.", "film's_making": "The film is modelled by 7 cubic, periodic and stoichiometric cells of 177 atoms, with no surface and no hydrogen of their own. A learned potential cooled each from a melt, at 30 K/ps from 1,900 to 700 K, at no pressure. Most compositions were cooled more slowly, but those like this one then tend to crystallise. 1 more of this film's cells was dropped for beginning to crystallise. r²SCAN relaxed the cells to zero pressure, though a cube keeps a shear stress of about 1 GPa, and aged them: it put a vacancy (neutral, and +2) or a proton at each O, or a hydride beside each metal atom, relaxed, undid that and relaxed again, and kept any form that was over 0.04 eV lower with no O–O or metal–metal bond. A wider search can still find lower ones. A sputtered or ALD film isn't made so, and its structure may differ.", "known_errors": "At 34 sites r²SCAN's search was repeated with twice the effort and another seed. Of their 50 lowest barriers, 37 stayed within 0.05 eV. The rest moved by a median of 24%, and three several-fold, mostly as the defect began in another form. At the full cutoff and with opposite finite differences, 12 hops' r²SCAN prefactors moved by 0.08 of a decade (root mean square; 20%), but the harmonic approximation itself wasn't tested. Converged again in cells eight times as large, in r²SCAN at the lower cutoff, 61 barriers moved by 0.10 eV (root mean square; 12% of their mean), and most where the defect rearranges the film widely. Nine more had saddles whose filled level lay over r²SCAN's conduction edge or within 0.3 eV of it, and at least four of those ionised. Even with their electrons kept at the defect, the nine fell by 25% on average (17% in HSE06 at those structures), and two by over 75%. At the same structures, 31 r²SCAN barriers differed in VASP by 0.05 eV (root mean square; 6%). Against the RPA at the same structures, 36 barriers of defects with H were on average 12% lower in r²SCAN, and 7 to 8% in HSE06 and DD-PBE0, while HISS's scattered by 12%. For 24 of bare vacancies, the root mean square difference was 5% in HSE06 and DD-PBE0, 10% in r²SCAN and 14% in HISS. ", "lab_check": "We found no measured barrier or rate that is known to be this defect's, so these values are unchecked. Models of films' anneals and transistors' drift that were built on like calculations have missed their tests against measurements.", "cell": {"atoms": "In60 Ga6 Zn6 O105", "side_Å": 13.36, "film's_density_g/cm³": 6.57}, "site": "cell 4, site 123 (In4), an O that was chosen at random, apart from its cell's others", "charges": [{"charge": "+2", "start": {"vacant_O_site_in_the_perfect_film": {"its_metals_(and_how_many_O_each_has)": "In at 2.15 Å (5 O), In at 2.17 Å (5 O), In at 2.27 Å (5 O), In at 2.33 Å (5 O)", "Bader_charge_e": -1.27, "electron's_potential_energy_over_the_mean_at_O_eV": -0.09}}, "search": "10 relaxations at neighbouring places, 21 NEBs and 22 saddles", "hops": [{"hop": "the vacancy moves", "saddles_on_the_way": 1, "film's_change": {"furthest_move": "O by 2.08 Å", "move_over_0.5_Å": "2 O and 1 In", "bonds_broken": "3 In–O and 1 Zn–O", "bonds_made": "2 In–O and 1 Zn–O"}, "saddle": {"its_unstable_mode_moves_most": "O", "moving_O's_metals": "Zn at 1.93 Å (4 O), In at 2.08 Å (4 O), Zn at 2.30 Å (5 O), In at 2.33 Å (6 O)", "atoms_within_3.5_Å_of_the_moving_O_xyz": "O 0.00 0.00 0.00; Zn -1.61 -1.04 0.20; In 1.27 0.19 1.64; Zn -0.92 2.04 0.54; In 1.41 0.86 -1.64; O 2.30 1.39 0.29; O 0.17 2.60 -1.05; O -2.41 -0.19 -1.49; In 0.91 -2.44 -1.26; O -0.28 1.24 2.63; O -0.98 -2.76 -0.49; O 2.01 -1.08 -2.35; O 1.87 -1.53 2.47; O -2.43 -1.63 1.89", "imaginary_wavenumber_cm⁻¹": 99}, "end": {"metals_about_the_emptied_site": "In3Zn"}, "end_over_the_start_eV": {"r²SCAN": -0.32, "HSE06": -0.32, "DD-PBE0": -0.32, "HISS": -0.35, "HSE06, relaxed": -0.3}, "barrier_eV": {"r²SCAN": 0.24, "HSE06": 0.23, "DD-PBE0": 0.23, "HISS": 0.25, "HSE06, relaxed": 0.24}, "barrier's_range_across_methods": {"eV": 0.02, "percent_of_their_mean": 8}, "zero-point_change_eV": -0.01, "rates": {"100 °C": {"prefactor_THz": 3.4, "log10_of_the_rate_per_second": {"r²SCAN": 9.2, "HSE06": 9.4, "DD-PBE0": 9.4, "HISS": 9.2, "HSE06, relaxed": 9.3}, "range_in_decades": 0.3}, "250 °C": {"prefactor_THz": 3.4, "log10_of_the_rate_per_second": {"r²SCAN": 10.2, "HSE06": 10.3, "DD-PBE0": 10.3, "HISS": 10.1, "HSE06, relaxed": 10.2}, "range_in_decades": 0.2}, "400 °C": {"prefactor_THz": 3.4, "log10_of_the_rate_per_second": {"r²SCAN": 10.7, "HSE06": 10.8, "DD-PBE0": 10.8, "HISS": 10.7, "HSE06, relaxed": 10.7}, "range_in_decades": 0.1}}}, {"hop": "the vacancy moves", "saddles_on_the_way": 1, "film's_change": {"furthest_move": "O by 1.66 Å", "move_over_0.5_Å": "3 O", "bonds_broken": "2 In–O and 1 Ga–O", "bonds_made": "3 In–O"}, "saddle": {"its_unstable_mode_moves_most": "O", "moving_O's_metals": "In at 2.05 Å (5 O), In at 2.08 Å (5 O), In at 2.39 Å (6 O)", "atoms_within_3.5_Å_of_the_moving_O_xyz": "O 0.00 0.00 0.00; In -0.57 -0.74 -1.83; In -1.13 1.09 1.36; In 2.20 0.70 0.61; O 0.80 1.67 1.77; O 0.09 -2.59 -1.14; In -0.95 -2.72 0.70; O 0.59 0.55 -3.01; In 0.50 2.60 -1.73; O -2.61 -0.34 -1.82; O -1.60 2.52 -1.36; O 3.20 -0.86 -0.24; O -1.22 -0.23 3.22; O 0.69 -2.79 1.96", "imaginary_wavenumber_cm⁻¹": 106}, "end": {"metals_about_the_emptied_site": "In3"}, "end_over_the_start_eV": {"r²SCAN": -0.22, "HSE06": -0.26, "DD-PBE0": -0.26, "HISS": -0.37, "HSE06, relaxed": -0.23}, "barrier_eV": {"r²SCAN": 0.29, "HSE06": 0.29, "DD-PBE0": 0.29, "HISS": 0.29, "HSE06, relaxed": 0.31}, "barrier's_range_across_methods": {"eV": 0.02, "percent_of_their_mean": 7}, "zero-point_change_eV": 0.0, "rates": {"100 °C": {"prefactor_THz": 3.9, "log10_of_the_rate_per_second": {"r²SCAN": 8.6, "HSE06": 8.6, "DD-PBE0": 8.6, "HISS": 8.7, "HSE06, relaxed": 8.4}, "range_in_decades": 0.3}, "250 °C": {"prefactor_THz": 4.1, "log10_of_the_rate_per_second": {"r²SCAN": 9.8, "HSE06": 9.8, "DD-PBE0": 9.8, "HISS": 9.8, "HSE06, relaxed": 9.6}, "range_in_decades": 0.2}, "400 °C": {"prefactor_THz": 4.1, "log10_of_the_rate_per_second": {"r²SCAN": 10.4, "HSE06": 10.4, "DD-PBE0": 10.4, "HISS": 10.4, "HSE06, relaxed": 10.3}, "range_in_decades": 0.2}}}, {"hop": "the vacancy moves", "saddles_on_the_way": 3, "at_the_highest": "a rearrangement on the way", "film's_change": {"furthest_move": "O by 2.36 Å", "move_over_0.5_Å": "10 O and 3 In", "bonds_broken": "8 In–O and 1 Ga–O", "bonds_made": "10 In–O and 1 Zn–O"}, "saddle": {"its_unstable_mode_moves_most": "O", "moving_O's_metals": "Zn at 2.02 Å (4 O), In at 2.08 Å (4 O), In at 2.13 Å (5 O)", "atoms_within_3.5_Å_of_the_moving_O_xyz": "O 0.00 0.00 0.00; Zn -0.53 1.41 -1.35; In 1.79 -0.81 -0.70; In -0.84 -0.69 1.83; Zn -0.98 -1.80 -1.73; O 0.86 -1.31 -2.50; O 0.34 2.98 -0.42; In 0.06 2.65 1.61; O -2.41 1.61 -1.25; O 0.05 1.05 2.97; O -1.98 -2.53 -0.20; O -2.93 -0.44 1.52; O 2.79 0.62 -1.81; O -0.30 -2.70 2.07; O 2.43 -2.39 0.34", "imaginary_wavenumber_cm⁻¹": 45}, "end": {"metals_about_the_emptied_site": "In3"}, "end_over_the_start_eV": {"r²SCAN": -0.17, "HSE06": -0.11, "DD-PBE0": -0.12, "HISS": -0.12, "HSE06, relaxed": -0.08}, "barrier_eV": {"r²SCAN": 0.55, "HSE06": 0.62, "DD-PBE0": 0.62, "HISS": 0.7}, "barrier's_range_across_methods": {"eV": 0.15, "percent_of_their_mean": 24}, "zero-point_change_eV": -0.02, "other_saddles_that_slow_it": [{"over_r²SCAN's_highest_eV": {"r²SCAN": -0.02, "HSE06": -0.02, "DD-PBE0": -0.02, "HISS": -0.02}, "imaginary_wavenumber_cm⁻¹": 69, "zero-point_change_eV": -0.01, "prefactor_THz": {"100 °C": 0.99, "250 °C": 0.93, "400 °C": 0.9}}, {"over_r²SCAN's_highest_eV": {"r²SCAN": -0.07, "HSE06": -0.05, "DD-PBE0": -0.05, "HISS": -0.03}, "imaginary_wavenumber_cm⁻¹": 86, "zero-point_change_eV": -0.02, "prefactor_THz": {"100 °C": 3.3, "250 °C": 3.1, "400 °C": 2.9}}], "rates": {"100 °C": {"prefactor_THz": 2.7, "log10_of_the_rate_per_second": {"r²SCAN": 4.5, "HSE06": 3.7, "DD-PBE0": 3.6, "HISS": 2.4}, "range_in_decades": 2.1}, "250 °C": {"prefactor_THz": 2.5, "log10_of_the_rate_per_second": {"r²SCAN": 6.6, "HSE06": 6.0, "DD-PBE0": 6.0, "HISS": 5.1}, "range_in_decades": 1.5}, "400 °C": {"prefactor_THz": 2.5, "log10_of_the_rate_per_second": {"r²SCAN": 7.7, "HSE06": 7.2, "DD-PBE0": 7.2, "HISS": 6.6}, "range_in_decades": 1.2}}, "notes": ["At the saddle, a run in relaxed HSE06 failed.", "Its rates count the other saddles given too, while the barrier and the prefactor beside them are those of r²SCAN's highest alone. A height over it is from single points at both saddles, as the search left them, with spin tested only at a narrow gap."]}]}, {"charge": "0", "start": {"vacant_O_site_in_the_perfect_film": {"its_metals_(and_how_many_O_each_has)": "In at 2.15 Å (5 O), In at 2.17 Å (5 O), In at 2.27 Å (5 O), In at 2.33 Å (5 O)", "Bader_charge_e": -1.27, "electron's_potential_energy_over_the_mean_at_O_eV": -0.09}, "trapped_electrons": {"of_the_highest_filled_level": "In with 4 O has 17% (and gains 0.53 e), In with 4 O has 12% (and gains 0.37 e)", "closest_of_those_metals": "In–In at 3.05 Å, against 3.45 in the perfect film"}}, "search": "11 relaxations at neighbouring places, 7 NEBs and 7 saddles", "ionising": "It can give electrons to the conduction band. In r²SCAN the lowest such way found has its top 0.00 eV over the start. That is only an upper bound, and has no rate, since the band lies well over its true edge at this k-point.", "hops": "None with a converged saddle and its electrons trapped all the way was found within about 3.5 eV, which doesn't show that there is none."}], "note_on_the_runs": "A run of rough relaxations has up to four, with the time of all and the steps of the longest.", "run_times": ["rough r²SCAN relaxations of a search, in our DFT code, 6 runs (176 atoms): 178 to 488 s each on 8 vCPUs (AMD EPYC, Intel Xeon).", "rough r²SCAN bands, with their saddles and descents, in our DFT code, 28 runs (176 atoms): 157 to 1,640 s each on 8 vCPUs (AMD EPYC).", "r²SCAN saddle search and single point, in our DFT code, 3 runs (176 atoms): 394 to 583 s each on 8 vCPUs (AMD EPYC).", "single points in HSE06, DD-PBE0, HISS, with the search for lower states, in our DFT code, 6 runs (176 atoms): 39 to 48 s each on one H200.", "HSE06 saddle search and single point, in our DFT code, 2 runs (176 atoms): 29 to 33 s each on one H200.", "r²SCAN relaxation and single point, in our DFT code, 4 runs (176 atoms): 299 to 444 s each on 8 vCPUs (AMD EPYC).", "HSE06 relaxation and single point, in our DFT code, 3 runs (176 atoms): 22 to 31 s each on one H200.", "the whole cell's rough r²SCAN force constants, by finite differences, in our DFT code, 4 runs (176 atoms): 200 to 246 s each on one H200.", "the whole cell's rough r²SCAN force constants, by finite differences, in our DFT code, 2 runs (176 atoms): 249 to 256 s each on one H100.", "single points in r²SCAN, HSE06, DD-PBE0, HISS, with the search for lower states, in our DFT code, 3 runs (176 atoms): 47 to 49 s each on one H100."]}